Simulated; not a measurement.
{"formula": "SrY2Ga2", "space_group": "P4/mbm", "property": "orbital make-up of the electronic states", "method": {"name": "r²SCAN, with Löwdin's projections of the states", "program": "our DFT code", "known_error": "In our tests on 61 crystals, our DFT code and VASP agreed within 0.05 eV on a centre and 1 point on a share nine times in ten, but another choice of orbitals often changes a share by 10 to 60% of itself, and typically moves a centre by 0.1 eV, or by 0.3 for an early metal's d and 0.7 for a metal's p."}, "notes": ["Our DFT code projects the states on free atoms' orbitals, made orthogonal by Löwdin's method, and our own script averages over energy, so counts and shares are approximate.", "A shell's centre is the mean energy of the middle 80% of its filled states, over all its element's atoms, and its marks are the means around their 10% and 90% points. Its count includes its share of the bonds, so a formally empty shell has one too.", "Energies are from the Fermi level, and states are counted down to −17 eV. A shell may have gaps between its marks, so its centre is a mean and needn't be a level. Weight in a distant band can pull a mark far out, and the centre too.", "Densities of states are of both spins, and are converged to about 5%, except beside narrow peaks and in dips. Those at the Fermi level are averaged over about 0.1 eV, so beside a steep edge they take in its tail.", "The rest of the states lies in shells that aren't named, such as most elements' outer s, or in no orbital, as between the atoms. Most metals' empty p shells aren't projected on, so their neighbours' counts and shares take in part of that weight.", "The empty d shell of Sr is projected on for the shares, and not for the counts.", "The d shells of Sr and Y are wide enough to take in part of the neighbours' states, so their weight in the filled states and at the Fermi level can be too high.", "The remaining notes are on the crystal's structure and ground state.", "r²SCAN can give a metal moments that are too large, or that the real one lacks, and can choose the wrong order."], "structure": {"cell": {"a": 8.184, "c": 4.059}, "sites": [["Y", "4g", 0.1728, 0.6728, 0], ["Sr", "2b", 0, 0, 0.5], ["Ga", "4h", 0.3837, 0.8837, 0.5]], "relaxed_in": "r²SCAN", "starting_structure": "a guess, made by putting other elements into a known structure and scaling its cell"}, "values": {"filled_shells": {"Y 4d": {"electrons_per_atom": 2.0, "centre_eV": -1.39, "lower_mark_eV": -5.1, "upper_mark_eV": -0.2}, "Ga 4s": {"electrons_per_atom": 1.2, "centre_eV": -6.0, "lower_mark_eV": -7.4, "upper_mark_eV": -3.6}, "Ga 4p": {"electrons_per_atom": 2.6, "centre_eV": -1.49, "lower_mark_eV": -4.1, "upper_mark_eV": -0.3}}, "states_at_the_fermi_level_per_eV_per_atom": 0.55, "mean_states_per_eV_per_atom_in_ranges_from_the_fermi_level": {"−1.5 to 0 eV": 0.85, "−0.3 to 0 eV": 0.84, "0 to 0.3 eV": 0.55, "0 to 1.5 eV": 0.85}, "shares_at_the_fermi_level_percent": {"Y 4d": 55, "Ga 4p": 28, "Sr 4d": 12, "Ga 4s": 1, "the rest": 5}, "states_at_the_fermi_level_per_eV_per_atom_of_its_element": {"Y 4d": 0.76, "Sr 4d": 0.33, "Ga 4s": 0.01, "Ga 4p": 0.38}}, "ground_state": {"method": "r²SCAN", "program": "our DFT code", "energy_above_hull_meV_per_atom": 172, "magnetic_order": "antiferromagnetic"}, "notes_on_the_results": {"notes": ["Within 1.5 eV of the Fermi level the density of states, per eV and atom and averaged over about 0.1 eV, is highest (1.41) at +0.80 eV. It stays above half of that from +0.28 to +1.18 eV. Within 1.5 eV of the Fermi level it is lowest (0.55) at +0.10 eV."]}, "run_times": {"this_property": ["Our DFT code, r²SCAN single point with density of states, 4 runs (20 atoms, 5×5×5 k-mesh, 8×8×8 k-mesh for the density of states, spin-polarised): 73 s to 2.6 min each on 16 vCPUs (Intel Xeon), summing to 6.9 min.", "Of these, the runs added for the analysis of the shells (methods run: r²SCAN) used 49 vCPU-minutes.", "Of these, the runs added for the analysis of the Fermi level (methods run: r²SCAN) used 61 vCPU-minutes.", "A calculation may also rest on runs that weren't added for it."]}}